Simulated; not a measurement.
{"property": "how strain changes a point defect's energies", "host": "3C-SiC", "formula": "SiC", "defect": "C on a site of Si paired with O on a site of C", "symbol": "C_Si–O_C", "method": "Plane-wave PAW DFT, in a supercell of 256 sites with one k-point away from Γ, Gaussian smearing of 0.01 eV and no symmetry, at 0 K and without vibrations, dispersion or spin–orbit coupling. Each charge starts from its own lowest site, structure and spin, which a search of many sites, rebonded shapes and random moves had found in r²SCAN and HSE06, without strain and with an older build. HSE06 relaxed the atoms to 0.005 eV/Å without strain, and to 0.01 at each strain of the series. DD-r²SCAN and r²SCAN each moved the atoms again, without strain. Each method has its own lattice and elastic constants, and its cutoff's middle is 510 eV in HSE06, 570 eV in DD-r²SCAN and 570 eV in r²SCAN. DD-r²SCAN is a dielectric-dependent global hybrid on r²SCAN, whose 15.3% of exact exchange is the inverse of r²SCAN's optical permittivity. G₀W₀ gives only the slope of the host's gap, on r²SCAN's orbitals and lattice and among 6×6×6 k-points. Each relaxed cell was searched for lower electronic states, with an open shell's net spin held. A strained one starts from the unstrained structure and magnetic order, so another form may come lower under strain. Dipoles come from the stress less the perfect supercell's, averaged over the defect's own symmetry. Charged formation energies have Kumagai and Oba's correction, with r²SCAN's static permittivity and its slope in the strain. Their dipoles take the band edge's own slope, in place of the program's estimated offset.", "known_error": "Against measurements, and as a share of their mean size, HSE06 missed the volumes of 12 dopants in Si, Ge, GaAs and diamond by 20% on average, the pressure shifts of 16 levels in Si, Ge, GaAs and InP by 19%, and the traceless dipoles of 6 defects in Si and diamond by 26%, with every clear sign right. Most of those levels' shifts are largely the band's own. No other host was checked, and so no oxide or nitride.", "definitions": "Strain and stress are positive in tension. The conventional cell's a lies along x and its b in the plane of x and y, and tensors are listed as xx, yy, zz, yz, xz and xy. The elastic dipole is minus the formation energy's slope in the strain, with the atoms' chemical potentials fixed. The relaxation volume is that energy's slope in the pressure, where 1 Å³ is 6.24 meV/GPa. It's the crystal's change of volume at a fixed number of sites. An atom's listed neighbours are only its nearest, and may leave out bonds that are over about a tenth longer. A charged defect's values depend on where its electrons go, and have the Fermi level tied to the valence band's top unless they name the conduction band. Where a strain splits either edge, dipoles and slopes take its mean, while the series takes the highest valence state and the lowest conduction one. Under biaxial strain the crystal is a film on the named plane with a free face, and under uniaxial stress a bar along the named direction with free sides, both by linear elasticity. Slopes are for the printed orientation under each equivalent plane or direction. The series takes at each sign the one that lowers the energy most, as if the defect could turn. Each charge is oriented and turned by itself, so the difference of two charges' printed slopes needn't be a level's.", "notes": [], "host_crystal": {"space_group": "F-43m", "a_b_c_Å": {"HSE06": [4.349, 4.349, 4.349], "DD-r²SCAN": [4.344, 4.344, 4.344], "r²SCAN": [4.357, 4.357, 4.357]}, "volume_per_atom_Å3": {"HSE06": 10.28, "DD-r²SCAN": 10.25, "r²SCAN": 10.34}, "bulk_modulus_GPa": {"HSE06": 232, "DD-r²SCAN": 235, "r²SCAN": 226}, "elastic_constants_in_HSE06_GPa": {"C11": 416, "C12": 140, "C44": 259}, "band_gap_eV": {"HSE06": 2.22, "DD-r²SCAN": 2.6, "r²SCAN": 1.72}, "gap_under_pressure_meV_per_GPa": {"HSE06": -2.6, "DD-r²SCAN": -1.9, "r²SCAN": -2.8, "G₀W₀": -0.7}, "dipole_to_add_per_unit_charge_for_the_conduction_band_in_HSE06_eV": [-0.6, -0.6, -0.6, 0.0, 0.0, 0.0]}, "states": [{"charge": 2, "net_spin_μB": 0, "structure_in_HSE06": {"point_group_within_0.04_Å": "3m", "in_words": "One O has 3 Si at 1.84 Å, and lies 0.32 Å from a site of C, which in the perfect crystal has 4 neighbours at a mean 1.88 Å. One C has 3 C at 1.51 Å, and lies 0.51 Å from a site of Si, which in the perfect crystal has 4 neighbours at a mean 1.88 Å.", "nearest_atoms_Å": ["O -0.78 -0.78 0.78", "C 0.78 0.78 -0.78", "C 1.46 1.46 0.39", "C -0.39 1.46 -1.46", "C 1.46 -0.39 -1.46", "Si -1.74 -1.74 -0.47", "Si -1.74 0.47 1.74", "Si 0.47 -1.74 1.74"]}, "Bader_charges_and_volumes_in_HSE06": "O -1.70 e and 13.0 Å³; C +0.04 e and 7.7 Å³; the perfect host's C -2.86 e and 16.3 Å³; the perfect host's Si +2.86 e and 4.3 Å³", "elastic_dipole_eV": {"HSE06": [-12.8, -12.8, -12.8, -8.6, -8.6, 8.6], "DD-r²SCAN": [-13.0, -13.0, -13.0, -8.7, -8.7, 8.7], "r²SCAN": [-12.1, -12.1, -12.1, -8.4, -8.4, 8.4]}, "relaxation_volume_Å3": {"HSE06": -8.8, "DD-r²SCAN": -8.9, "r²SCAN": -8.5}, "relaxation_volume_with_the_Fermi_level_at_the_conduction_band_Å3": {"HSE06": -9.7, "DD-r²SCAN": -9.5, "r²SCAN": -9.4}, "slopes_of_the_formation_energy": {"meV_per_%_of_biaxial_strain": {"(0 0 1), (0 1 0), (1 0 0)": {"HSE06": 170, "DD-r²SCAN": 175, "r²SCAN": 163}}, "meV_per_%_of_strain_under_uniaxial_stress": {"[1 1 0], [1 0 -1], [0 1 -1]": {"HSE06": 9, "DD-r²SCAN": 11, "r²SCAN": 8}, "[1 -1 0], [0 1 1], [1 0 1]": {"HSE06": 170, "DD-r²SCAN": 174, "r²SCAN": 165}}}}, {"charge": 1, "net_spin_μB": 1, "structure_in_HSE06": {"point_group_within_0.04_Å": "3m", "in_words": "One O has 3 Si at 1.83 Å, and lies 0.34 Å from a site of C, which in the perfect crystal has 4 neighbours at a mean 1.88 Å. One C has 3 C at 1.56 Å, and lies 0.53 Å from a site of Si, which in the perfect crystal has 4 neighbours at a mean 1.88 Å. The largest moments, in μB, are 0.42 on C.", "nearest_atoms_Å": ["C -0.80 -0.80 -0.80", "O 0.80 0.80 0.80", "C -1.49 0.41 -1.49", "C -1.49 -1.49 0.41", "C 0.41 -1.49 -1.49", "Si 1.74 1.74 -0.47", "Si 1.74 -0.47 1.74", "Si -0.47 1.74 1.74"]}, "Bader_charges_and_volumes_in_HSE06": "O -1.71 e and 13.0 Å³; C -0.06 e and 8.3 Å³", "elastic_dipole_eV": {"HSE06": [-12.0, -12.0, -12.0, 9.4, 9.4, 9.4], "DD-r²SCAN": [-12.0, -12.0, -12.0, 9.5, 9.5, 9.5], "r²SCAN": [-11.4, -11.4, -11.4, 9.3, 9.3, 9.3]}, "relaxation_volume_Å3": {"HSE06": -8.3, "DD-r²SCAN": -8.2, "r²SCAN": -8.1}, "relaxation_volume_with_the_Fermi_level_at_the_conduction_band_Å3": {"HSE06": -8.7, "DD-r²SCAN": -8.5, "r²SCAN": -8.5}, "slopes_of_the_formation_energy": {"meV_per_%_of_biaxial_strain": {"(0 0 1), (0 1 0), (1 0 0)": {"HSE06": 159, "DD-r²SCAN": 161, "r²SCAN": 155}}, "meV_per_%_of_strain_under_uniaxial_stress": {"[1 1 0], [0 1 1], [1 0 1]": {"HSE06": -5, "DD-r²SCAN": -4, "r²SCAN": -5}, "[1 -1 0], [1 0 -1], [0 1 -1]": {"HSE06": 173, "DD-r²SCAN": 175, "r²SCAN": 169}}}}], "levels": [{"transition": "(+2/+1)", "above_the_valence_band_eV": {"HSE06": 1.3, "DD-r²SCAN": 1.36, "r²SCAN": 0.88}, "growth_of_its_distance_from_the_valence_band_meV_per_GPa": {"HSE06": 4, "DD-r²SCAN": 4, "r²SCAN": 3}, "growth_of_its_distance_from_the_conduction_band_meV_per_GPa": {"HSE06": -6, "DD-r²SCAN": -6, "r²SCAN": -6}}], "agreement_of_the_methods": "Each of the defect's volumes and slopes has 3 methods. Of the 11 that aren't close to zero, they agree on every sign, and their range is a median 4% of the largest size.", "series_in_HSE06": {"hydrostatic_pressure": {"volume_change_%": [-1.5, 0.0, 1.5], "pressure_GPa": [3.59, 0.0, -3.37], "band_gap_eV": [2.214, 2.224, 2.232], "charge_+2": {"change_in_formation_energy_meV": [-194, 0, 185], "the_same_at_the_conduction_band_meV": [-213, 0, 202], "mean_distance_from_O_to_its_3_nearest_Si_Å": [1.828, 1.837, 1.846], "mean_distance_from_C_to_its_3_nearest_C_Å": [1.509, 1.515, 1.521]}, "charge_+1": {"change_in_formation_energy_meV": [-183, 0, 174], "the_same_at_the_conduction_band_meV": [-193, 0, 183], "mean_distance_from_O_to_its_3_nearest_Si_Å": [1.823, 1.831, 1.84], "mean_distance_from_C_to_its_3_nearest_C_Å": [1.552, 1.56, 1.567]}, "(+2/+1)_above_the_valence_band_eV": [1.309, 1.298, 1.288]}, "biaxial_strain_on_(0 0 1)_unless_another_is_named": {"strain_%": [-2.0, -1.0, 0.0, 1.0, 2.0], "stress_GPa": [-9.89, -4.78, 0.0, 4.47, 8.65], "volume_change_per_unit_strain": 1.33, "band_gap_eV": [2.02, 2.123, 2.224, 2.052, 1.89], "rise_of_the_valence_top_beyond_its_mean_slope_meV": [89, 42, 0, 77, 153], "what_spin–orbit_coupling_would_add_to_that_rise_meV": [0, 0, 0, -4, -4], "charge_+2": {"change_in_formation_energy_meV": [-200, -94, 0, 312, 601], "the_same_at_the_conduction_band_meV": [-608, -296, 0, -31, -66], "mean_distance_from_O_to_its_3_nearest_Si_Å": [1.822, 1.829, 1.837, 1.844, 1.852], "mean_distance_from_C_to_its_3_nearest_C_Å": [1.504, 1.51, 1.515, 1.52, 1.525]}, "charge_+1": {"change_in_formation_energy_meV": [-264, -125, 0, 227, 435], "the_same_at_the_conduction_band_meV": [-468, -226, 0, 55, 101], "mean_distance_from_O_to_its_3_nearest_Si_Å": [1.816, 1.824, 1.831, 1.839, 1.847], "mean_distance_from_C_to_its_3_nearest_C_Å": [1.546, 1.553, 1.56, 1.566, 1.572]}, "(+2/+1)_above_the_valence_band_eV": [1.234, 1.267, 1.298, 1.212, 1.132]}, "uniaxial_stress_along_[1 1 0]_unless_another_is_named": {"strain_%": [-1.0, 0.0, 1.0], "stress_GPa": [-5.02, 0.0, 4.76], "volume_change_per_unit_strain": 0.7, "band_gap_eV": [2.122, 2.224, 2.128], "rise_of_the_valence_top_beyond_its_mean_slope_meV": [70, 0, 40], "what_spin–orbit_coupling_would_add_to_that_rise_meV": [-5, 0, -4], "charge_+2": {"direction": ["[1 -1 0]", null, "[1 1 0]"], "change_in_formation_energy_meV": [-34, 0, 82], "the_same_at_the_conduction_band_meV": [-237, 0, -110], "mean_distance_from_O_to_its_3_nearest_Si_Å": [1.831, 1.837, 1.839], "mean_distance_from_C_to_its_3_nearest_C_Å": [1.511, 1.515, 1.516]}, "charge_+1": {"direction": ["[1 -1 0]", null, "[1 1 0]"], "change_in_formation_energy_meV": [-106, 0, 30], "the_same_at_the_conduction_band_meV": [-208, 0, -66], "mean_distance_from_O_to_its_3_nearest_Si_Å": [1.825, 1.831, 1.833], "mean_distance_from_C_to_its_3_nearest_C_Å": [1.554, 1.56, 1.561]}, "(+2/+1)_above_the_valence_band_eV": [1.225, 1.298, 1.246]}}, "run_times": ["HSE06 relaxation and search for lower states of the perfect supercell, in the DFT code (256 atoms): 37 s on one H200.", "HSE06 relaxation and search for lower states, in the DFT code, 2 runs (256 atoms): 33 to 40 s each on one H100.", "HSE06 relaxations and searches for lower states under strain of the perfect supercell, in the DFT code, 3 runs (256 atoms): 50 to 97 s each on one H200.", "HSE06 relaxations and searches for lower states under strain of the perfect supercell, in the DFT code (256 atoms): 57 s on one H100.", "HSE06 relaxations and searches for lower states under strain, in the DFT code, 2 runs (256 atoms): 239 to 260 s each on one H100.", "DD-r²SCAN relaxation and search for lower states of the perfect supercell, in the DFT code (256 atoms): 44 s on one H200.", "DD-r²SCAN relaxation and search for lower states, in the DFT code, 2 runs (256 atoms): 47 to 49 s each on one H100.", "r²SCAN relaxation and search for lower states of the perfect supercell, in the DFT code (256 atoms): 160 s on 8 vCPUs (AMD EPYC).", "r²SCAN relaxation and search for lower states, in the DFT code, 2 runs (256 atoms): 474 to 666 s each on 8 vCPUs (Intel Xeon)."]}